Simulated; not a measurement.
{"formula": "LaAgW2O8", "space_group": "C2/m", "property": "Bader charges", "method": {"name": "r²SCAN, with Bader's analysis of the density", "program": "our DFT code", "known_error": "In our tests on over 100 crystals, our DFT code's and VASP's mean charges of an element differed by 0.01 e in the median, and by about 0.3 e at most, in perchlorates, where our DFT code's match a calculation with all the electrons."}, "notes": ["Sites are numbered by element in the order of the structure's list, and are given only where an element's atoms differ by 0.05 e or more.", "A Bader charge is not an oxidation state: in a salt it's usually smaller, and in an alloy it also counts how the atoms share the space.", "Our own script averages the atoms' charges, and gives any maximum of the density on a bond between two like atoms of a non-metal or metalloid to those atoms.", "The values leave out spin–orbit coupling.", "The remaining notes are on the crystal's structure and ground state.", "r²SCAN puts Cu's and Ag's filled d levels too high, so such a compound's gap is typically 0.8 to 1.5 eV too narrow, and can close."], "structure": {"cell": {"a": 10.297, "b": 11.145, "c": 7.402, "beta": 128.67}, "sites": [["Ag", "4i", 0.197, 0, 0.5143], ["La", "4g", 0, 0.1983, 0], ["W", "4h", 0, 0.3389, 0.5], ["W", "4i", 0.2892, 0, 0.0262], ["O", "4i", 0.0609, 0, 0.8595], ["O", "4i", 0.4817, 0, 0.6635], ["O", "8j", 0.0516, 0.2416, 0.3652], ["O", "8j", 0.1799, 0.3765, 0.095], ["O", "8j", 0.2204, 0.3799, 0.756]], "relaxed_in": "r²SCAN", "starting_structure": "a guess, made by putting other elements into another crystal's structure, and relaxing or resizing it with learned potentials"}, "values": {"mean_charges_e": {"Ag": 0.75, "La": 2.3, "W": 3.07, "O": -1.15}, "charges_of_unlike_sites_e": {"O1": -1.17, "O2": -1.24, "O3": -1.07, "O4": -1.09, "O5": -1.22}, "mean_basin_volumes_Å3": {"Ag": 20.3, "La": 17.7, "W": 9.1, "O": 13.7}}, "ground_state": {"method": "r²SCAN", "program": "our DFT code", "energy_above_hull_meV_per_atom": 0, "magnetic_order": "none"}, "run_times": {"this_property": ["Our DFT code, r²SCAN single point with Bader charges (24 atoms, 5×5×5 k-mesh): 18 s on 16 vCPUs (AMD EPYC)."]}}